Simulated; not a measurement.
{"formula": "CmSCl", "space_group": "P2_1/c", "property": "magnetic ground state among collinear orders", "method": {"name": "r²SCAN+rVV10", "program": "dft", "known_error": "On compounds of Ce, Yb and the actinides in our tests, it told rightly whether a magnet has a net moment or is an antiferromagnet in 29 of 41, and gave moments to 30 of 43 that have no magnetic order."}, "notes": ["The moments are spins alone, and a site's is that within a sphere whose radius is about 0.4 of its atom's shortest bond.", "The values with spin–orbit coupling rest on a further run, with no atom moved and the spins started along c. All the others leave it out.", "Nearly all the compounds of Cm from which the hull is built are copies of like elements' compounds, so a missing competing phase is likelier than usual.", "The gap in r²SCAN+rVV10 is typically 20 to 30% too narrow, by our tests.", "With spin–orbit coupling a gap in r²SCAN+rVV10 is usually too narrow, so it needn't be nearer the real one than the gap without."], "caution": "Some of these results are doubtful; see the notes after them.", "values": {"magnetic_order": "antiferromagnetic", "kind_of_order_is_decided_in_this_method": true, "net_moment_μB_per_formula_unit": 0.0, "site_moments_μB": {"Cm": [6.69, -6.69]}, "with_spin_orbit": {"sizes_of_spin_moments_μB": {"Cm": 6.52}}, "without_it_on_the_same_k_points": {"sizes_of_spin_moments_μB": {"Cm": 6.69}}, "list_of_orders": [{"order": "the ground state's order (spins opposed in all of the Cm–Cm pairs at 4.20 Å, all at 4.24 Å, all at 4.65 Å, none at 5.27 Å and all at 5.50 Å)", "energy_meV_per_magnetic_atom": -9.4}, {"order": "spins opposed in all of the Cm–Cm pairs at 4.20 Å, all at 4.24 Å, none at 4.65 Å, none at 5.27 Å and none at 5.50 Å", "energy_meV_per_magnetic_atom": -9.0}, {"order": "spins opposed in all of the Cm–Cm pairs at 4.20 Å, none at 4.24 Å, all at 4.65 Å, all at 5.27 Å and none at 5.50 Å", "energy_meV_per_magnetic_atom": -7.2}, {"order": "spins opposed in all of the Cm–Cm pairs at 4.20 Å, half at 4.24 Å, all at 4.65 Å, half at 5.27 Å and half at 5.50 Å", "energy_meV_per_magnetic_atom": -6.9}, {"order": "spins opposed in all of the Cm–Cm pairs at 4.20 Å, none at 4.24 Å, none at 4.65 Å, all at 5.27 Å and all at 5.50 Å", "energy_meV_per_magnetic_atom": -6.6}, {"order": "parallel spins", "energy_meV_per_magnetic_atom": 0}]}, "structure": {"cell": {"a": 6.728, "b": 6.82, "c": 6.863, "beta": 100.38}, "sites": [["Cm", "4e", 0.1899, 0.0432, 0.292], ["S", "4e", 0.063, 0.742, 0.511], ["Cl", "4e", 0.4307, 0.1494, 0.6771]], "relaxed_in": "r²SCAN+rVV10", "starting_structure": "a guess, made by putting other elements into another crystal's structure, with its cell estimated from like compounds, by learned potentials and a fit to DFT's volumes"}, "ground_state": {"method": "r²SCAN+rVV10", "program": "dft", "energy_above_hull_meV_per_atom": 7}, "notes_on_the_results": {"notes": ["By their coarse meshes of k-points, the list's energies can be several meV off.", "Spins are opposed in all of the Cm–Cm pairs at 4.20 Å and in all at 4.24 Å. The spins form alternating (100) layers, 2.5 to 4.1 Å apart. The pairs that S or Cl bridges at over 140° are Cm–S–Cm at 5.27 Å (144°), all parallel; and Cm–Cl–Cm at 5.50 Å (150°), all opposed.", "This is the lowest state found from 13 collinear starts. The list's distances and energies, per Cm, are from rougher runs with fewer k-points, on the structure relaxed from parallel spins. With the full k-points, and relaxed only where that promised a gain, this state lies 9.4 meV per Cm below parallel spins. Relaxing this order promised next to no gain, so its structure is the one to which the parallel start relaxed. The list leaves out further states, from −6.4 up."]}}